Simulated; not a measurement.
{"formula": "Ba2RhTaO6", "space_group": "P6_3/mmc", "property": "Bader charges", "method": {"name": "r²SCAN, with Bader's analysis of the density", "program": "our DFT code", "known_error": "In our tests on over 100 crystals, our DFT code's and VASP's mean charges of an element differed by 0.01 e in the median, and by about 0.3 e at most, in perchlorates, where our DFT code's match a calculation with all the electrons."}, "notes": ["Sites are numbered by element in the order of the structure's list, and are given only where an element's atoms differ by 0.05 e or more.", "A Bader charge is not an oxidation state: in a salt it's usually smaller, and in an alloy it also counts how the atoms share the space.", "Our own script averages the atoms' charges, and gives any maximum of the density on a bond between two like atoms of a non-metal or metalloid to those atoms.", "The values leave out spin–orbit coupling.", "The remaining notes are on the crystal's structure and ground state.", "In our tests on compounds of Rh, Ir, Pd, Pt or Au with oxygen or a halogen, the gap in r²SCAN was typically 30 to 50% narrower than HSE06's, which may itself be too wide."], "values": {"mean_charges_e": {"Ba": 1.6, "Rh": 1.34, "Ta": 2.95, "O": -1.25}, "charges_of_unlike_sites_e": {"O1": -1.36, "O2": -1.1, "O3": -1.27}, "mean_basin_volumes_Å3": {"Ba": 21.6, "Rh": 11.5, "Ta": 9.0, "O": 12.3}}, "structure": {"cell": {"a": 5.759, "c": 19.156}, "sites": [["Ba", "2a", 0, 0, 0], ["Ba", "2c", "1/3", "2/3", 0.25], ["Ba", "4f", "1/3", "2/3", 0.6399], ["Rh", "4e", 0, 0, 0.1795], ["Ta", "4f", "1/3", "2/3", 0.0627], ["O", "6g", 0.5, 0, 0], ["O", "6h", 0.8487, 0.6974, 0.25], ["O", "12k", 0.1716, 0.3432, 0.1186]], "relaxed_in": "r²SCAN", "starting_structure": "a guess, made by putting other elements into another crystal's structure, and relaxing or resizing it with learned potentials"}, "ground_state": {"method": "r²SCAN", "program": "our DFT code", "energy_above_hull_meV_per_atom": 0, "magnetic_order": "none"}, "run_times": {"this_property": ["Our DFT code, r²SCAN single point with Bader charges (40 atoms, 98 k-points): 28 s on 16 vCPUs (AMD EPYC)."]}}